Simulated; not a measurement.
{"material": "Pmc2₁ ScAlN₂(010) [wurtzite (10-10)] on R-3m SrZrN₂(10-14)", "family": "junctions of semiconductors and insulators", "design": {"substrate": "SrZrN2", "film": "ScAlN2", "fit": 1}, "method": "One abrupt interface between two stoichiometric slabs in vacuum, at 0 K, with the film strained to the substrate. Indices are on the axes of each space group's standard setting. Each crystal was relaxed beforehand in r²SCAN+rVV10 in VASP. The learned potential PET-MAD ranked its faces and endings, and with D3 chose the arrangement, and but for magnetic metals and some other magnets set the film's thinning and inner displacements and each slab's far face, which DFT holds as they are. r²SCAN+rVV10 in our DFT code (PAW, 480 eV, dipole correction) relaxed up to 6 Å on each side of the interface, and the same atoms of each slab alone, for up to three pairs of endings. The values are those of the pair with the highest work of separation less the cost of its two cuts, which is the potential's less what the bare slabs gain in DFT. Band edges are those of the unstrained bulk crystals in HSE06, plus any spin–orbit shift from r²SCAN in VASP, lined up by the atoms' potentials in each slab's middle, and followed to the interface along any field there.", "check_against_measurements": {"summary": "The valence offsets were compared with published measurements on 103 pairs, whatever face was measured, and the conduction offsets on 40, many of them derived from measured gaps. They were 0.91 and 0.93 eV off (root mean square). Half of the valence offsets were within 0.38 eV, but 19 missed by over 1 eV, and the worst by 3.9 eV. Sorted afterwards, those with a face that is said to be made neutral by a partly filled plane, or with a warning of a field, did no better than predicting no change, and those with a gap of over 6 eV were about 1.2 eV off. The work and the dipole are unchecked. About a fifth of the library was added after this comparison: most of its magnets, ordered alloys and semimetals, every crystal of over 24 atoms, and those with Pr, Nd or a noble gas.", "properties": {"valence offset": {"bar": "missed, with a mean error in a change of 0.92 eV, against a bar of 0.35 and 1.76 for predicting no change", "least_change_taken_as_resolved": "0.95 eV"}, "conduction offset": {"bar": "missed, with a mean error in a change of 0.70 eV, against a bar of 0.35 and 1.42 for predicting no change", "least_change_taken_as_resolved": "0.95 eV"}}}, "known_limit": "Our DFT code often warns that a k-mesh, which is shifted off Γ, lacks the crystal's symmetry. For 107 bulk crystals with that warning, the HSE06 gaps were within 0.1 eV of VASP's. Its effect on the slabs is untested.", "warnings": ["Under this face, ScAlN₂'s ordered cell has planes with unlike shares of Sc and Al, where a random alloy's are alike. So its bare levels and the values belong to this ordering and ending, and needn't be the alloy's.", "ScAlN₂ is a small ordered cell, which stands for a crystal whose mixed atoms are usually disordered. Its gap and band edges may differ from a random one's by a few tenths of an eV.", "Nothing tests how far the two crystals would react in time, or whether this interface could be grown. Other faces, endings or oxygen contents can give very different values."], "substrate": {"formula": "SrZrN2", "space_group": "R-3m", "lattice_lengths_A": [3.37, 3.37, 17.731], "face": "(10-14)", "cells_in_the_ending": 1, "outer_planes_before_relaxing": "SrZrN, N at 0.3 Å, SrZrN at 2.5 Å, N at 2.8 Å", "on_the_relaxed_bare_face": "each element's outermost atom lies at a depth of 0.0 Å for Sr, 0.2 Å for N and 0.4 Å for Zr", "hse06_gap_eV": 1.15, "r2scan_rvv10_gap_without_spin_orbit_coupling_eV": 0.6, "spin_orbit_coupling_included": true, "bare_ionisation_energy_eV": 3.5, "bare_electron_affinity_eV": 2.35}, "film": {"formula": "ScAlN2", "space_group": "Pmc2_1", "lattice_lengths_A": [3.322, 5.916, 4.934], "face": "(010)", "cells_in_the_ending": 1, "outer_planes_before_relaxing": "ScN, AlN at 1.0 Å, AlN at 2.8 Å", "on_the_relaxed_bare_face": "each element's outermost atom lies at a depth of 0.0 Å for Sc, 0.0 Å for N and 0.9 Å for Al", "note": "The lattice lengths are the unstrained crystal's, and the bare levels the strained film's.", "hse06_gap_eV": 4.21, "r2scan_rvv10_gap_without_spin_orbit_coupling_eV": 3.37, "spin_orbit_coupling_included": false, "bare_ionisation_energy_eV": 4.65, "bare_electron_affinity_eV": 0.44}, "fit": "3 cells of ScAlN₂(010) on 2 of SrZrN₂(10-14), with [100] along [1-210], in 47.7 Å² and 176 atoms; the film is strained by +1.5% and −4.4% in the plane and +1.7% along its normal", "values": {"valence_offset_eV": -0.58, "conduction_offset_eV": 2.48, "work_of_separation_J_per_m2": 1.48, "shortest_distance_across_A": 2.28, "interface_dipole_eV": 0.57, "alignment": "straddling (type I), with the lower conduction edge in SrZrN₂ and the higher valence edge in SrZrN₂"}, "standard_errors": {}, "definitions": {"valence_offset_eV": "The film's valence edge less the substrate's.", "conduction_offset_eV": "The film's conduction edge less the substrate's.", "work_of_separation_J_per_m2": "The energy to part the interface into two relaxed slabs, with the film still strained.", "shortest_distance_across_A": "The shortest distance between an atom of the substrate and one of the film.", "interface_dipole_eV": "How far joining raises the film's levels against the substrate's, from where a common vacuum level puts them."}, "search": ["the learned potential PET-MAD, with D3's dispersion, relaxed 32 placings, and has a work of separation of 1.58 J/m² for this one", "SrZrN₂ ends, before relaxing and in one cell of its face, in SrZrN, N at 0.3 Å, SrZrN at 2.5 Å, N at 2.8 Å", "ScAlN₂ ends, before relaxing and in one cell of its face, in ScN, AlN at 1.0 Å, AlN at 2.8 Å", "ScAlN₂'s indices are on its ordered cell's axes, and its (010) is the (10-10) face of its parent wurtzite"], "other_endings": [], "bonding": "shortest distance across 2.28 Å (Sc–N, the film's atom first); contacts within 1.17 times their covalent radii and 0.7 Å of both atoms' shortest: Sc–N 6.3 per nm² at 2.28–2.41 Å, N–Sr 8.4 per nm² at 2.75–2.86 Å, N–Zr 2.1 per nm² at 2.81 Å, Sc–Sr 2.1 per nm² at 3.10 Å, Al–Sr 4.2 per nm² at 3.18–3.22 Å", "structure": {"cell_A": [[3.37, 0.0, 0.0], [0.0, 14.152, 0.0], [0.0, 0.0, 60.48]], "symbols": "N Sr Zr N N Sr Zr N N Sr Zr N N Sr Zr N N Sr Zr N N Sr Zr N N Sr Zr N N Sr Zr N N Sr Zr N N Sr Zr N N Sr Zr N N Sr Zr N N Sr Zr N N Sr Zr N N Sr Zr N N Sr Zr N N Sr Zr N N Sr Zr N N Sr Zr N N Sr Zr N Sc N Al N N Al N Sc Sc N Al N N Al N Sc Sc N Al N N Al N Sc Sc N Al N N Al N Sc Sc N Al N N Al N Sc Sc N Al N N Al N Sc Sc N Al N N Al N Sc Sc N Al N N Al N Sc Sc N Al N N Al N Sc Sc N Al N N Al N Sc Sc N Al N N Al N Sc Sc N Al N N Al N Sc", "substrate_atoms": 80, "positions_from_the_learned_potential_A": [[3.36, 1.75, 7.25], [1.68, 6.74, 7.03], [1.69, 3.19, 7.46], [3.36, 4.77, 7.47], [1.68, 3.31, 9.54], [0.0, 1.27, 9.7], [3.37, 4.92, 9.66], [1.68, 6.38, 9.82], [3.37, 4.93, 11.95], [1.68, 2.92, 12.11], [1.68, 6.46, 12.11], [3.37, 0.91, 12.27], [1.68, 6.54, 14.39], [3.37, 4.52, 14.55], [3.37, 0.99, 14.55], [1.68, 2.51, 14.71], [3.37, 1.07, 16.83], [1.68, 6.13, 16.99], [1.68, 2.59, 16.99], [3.37, 4.11, 17.15], [1.68, 2.67, 19.26], [3.37, 0.66, 19.43], [3.37, 4.2, 19.43], [1.68, 5.72, 19.59], [3.37, 4.28, 21.7], [1.68, 2.26, 21.86], [1.68, 5.8, 21.86], [3.37, 0.25, 22.02], [1.68, 5.88, 24.14], [3.37, 3.87, 24.3], [3.37, 0.33, 24.3], [1.68, 1.85, 24.46], [0.01, 0.41, 26.52], [1.68, 5.55, 26.73], [1.68, 1.83, 26.63], [3.36, 3.52, 26.75], [1.66, 2.06, 28.72], [3.33, 0.33, 29.51], [3.35, 3.46, 28.77], [1.65, 4.83, 29.27], [3.36, 8.83, 7.25], [1.68, 13.81, 7.03], [1.69, 10.27, 7.46], [3.36, 11.84, 7.47], [1.68, 10.39, 9.54], [0.0, 8.35, 9.7], [3.37, 12.0, 9.66], [1.68, 13.45, 9.82], [3.37, 12.01, 11.95], [1.68, 10.0, 12.11], [1.68, 13.53, 12.11], [3.37, 7.98, 12.27], [1.68, 13.61, 14.39], [3.37, 11.6, 14.55], [3.37, 8.06, 14.55], [1.68, 9.59, 14.71], [3.37, 8.14, 16.83], [1.68, 13.2, 16.99], [1.68, 9.67, 16.99], [3.37, 11.19, 17.15], [1.68, 9.75, 19.26], [3.37, 7.73, 19.43], [3.37, 11.27, 19.43], [1.68, 12.8, 19.59], [3.37, 11.35, 21.7], [1.68, 9.34, 21.86], [1.68, 12.88, 21.86], [3.37, 7.32, 22.02], [1.68, 12.96, 24.14], [3.37, 10.94, 24.3], [3.37, 7.4, 24.3], [1.68, 8.93, 24.46], [0.02, 7.51, 26.74], [1.76, 12.58, 26.87], [1.6, 8.97, 27.02], [0.11, 10.57, 27.16], [1.56, 9.02, 29.27], [3.3, 6.88, 29.52], [0.24, 10.79, 29.34], [1.64, 12.33, 29.39], [1.56, 6.31, 53.45], [1.56, 3.72, 53.44], [3.24, 4.02, 52.56], [3.24, 5.96, 52.41], [3.24, 3.6, 50.72], [3.24, 1.71, 50.6], [1.56, 6.13, 49.67], [1.56, 3.94, 49.63], [1.56, 6.3, 47.53], [1.56, 3.78, 47.48], [3.24, 4.06, 46.53], [3.24, 5.96, 46.42], [3.24, 3.6, 44.73], [3.24, 1.7, 44.62], [1.56, 6.13, 43.67], [1.56, 3.94, 43.62], [1.56, 6.3, 41.51], [1.56, 3.78, 41.46], [3.24, 4.06, 40.52], [3.24, 5.96, 40.4], [3.24, 3.6, 38.71], [3.24, 1.7, 38.6], [1.56, 6.13, 37.65], [1.56, 3.94, 37.6], [1.57, 6.23, 35.51], [1.57, 3.77, 35.38], [3.26, 4.01, 34.38], [3.25, 5.93, 34.38], [3.27, 3.61, 32.48], [3.25, 1.62, 32.45], [1.57, 6.42, 31.73], [1.59, 4.33, 31.5], [1.56, 1.59, 53.45], [1.56, 13.15, 53.44], [3.24, 13.45, 52.56], [3.24, 1.24, 52.41], [3.24, 13.04, 50.72], [3.24, 11.14, 50.6], [1.56, 1.42, 49.67], [1.56, 13.37, 49.63], [1.56, 1.58, 47.53], [1.56, 13.21, 47.48], [3.24, 13.5, 46.53], [3.24, 1.24, 46.42], [3.24, 13.04, 44.73], [3.24, 11.14, 44.62], [1.56, 1.42, 43.67], [1.56, 13.38, 43.62], [1.56, 1.58, 41.51], [1.56, 13.21, 41.46], [3.24, 13.5, 40.52], [3.24, 1.24, 40.4], [3.24, 13.04, 38.71], [3.24, 11.14, 38.6], [1.56, 1.42, 37.65], [1.56, 13.38, 37.6], [1.56, 1.59, 35.47], [1.56, 13.27, 35.46], [3.24, 13.55, 34.51], [3.25, 1.3, 34.33], [3.24, 12.84, 32.81], [3.23, 10.94, 32.77], [1.57, 1.03, 31.62], [1.57, 13.01, 31.72], [1.56, 11.02, 53.45], [1.56, 8.43, 53.44], [3.24, 8.73, 52.56], [3.24, 10.67, 52.41], [3.24, 8.32, 50.72], [3.24, 6.43, 50.6], [1.56, 10.85, 49.67], [1.56, 8.66, 49.63], [1.56, 11.02, 47.53], [1.56, 8.5, 47.48], [3.24, 8.78, 46.53], [3.24, 10.68, 46.42], [3.24, 8.32, 44.73], [3.24, 6.42, 44.62], [1.56, 10.85, 43.67], [1.56, 8.66, 43.62], [1.56, 11.02, 41.51], [1.56, 8.5, 41.46], [3.24, 8.78, 40.52], [3.24, 10.68, 40.4], [3.24, 8.32, 38.71], [3.24, 6.42, 38.6], [1.56, 10.85, 37.65], [1.56, 8.66, 37.6], [1.55, 11.09, 35.57], [1.56, 8.4, 35.49], [3.24, 8.78, 34.63], [3.24, 10.64, 34.58], [3.25, 8.52, 32.76], [3.26, 6.63, 32.7], [1.52, 10.78, 31.8], [1.58, 8.76, 31.61]], "relaxed_positions_A": [[3.36, 1.75, 7.25], [1.68, 6.74, 7.03], [1.69, 3.19, 7.46], [3.36, 4.77, 7.47], [1.68, 3.31, 9.54], [0.0, 1.27, 9.7], [3.37, 4.92, 9.66], [1.68, 6.38, 9.82], [3.37, 4.93, 11.95], [1.68, 2.92, 12.11], [1.68, 6.46, 12.11], [3.37, 0.91, 12.27], [1.68, 6.54, 14.39], [3.37, 4.52, 14.55], [3.37, 0.99, 14.55], [1.68, 2.51, 14.71], [3.37, 1.07, 16.83], [1.68, 6.13, 16.99], [1.68, 2.59, 16.99], [3.37, 4.11, 17.15], [1.68, 2.67, 19.26], [3.37, 0.66, 19.43], [3.37, 4.2, 19.43], [1.68, 5.72, 19.59], [3.37, 4.28, 21.7], [1.68, 2.26, 21.86], [1.68, 5.8, 21.86], [3.37, 0.25, 22.02], [1.68, 5.88, 24.14], [3.37, 3.87, 24.3], [3.37, 0.33, 24.3], [1.68, 1.85, 24.46], [0.0, 0.41, 26.52], [1.68, 5.55, 26.73], [1.68, 1.82, 26.64], [3.36, 3.52, 26.76], [1.67, 2.06, 28.72], [3.33, 0.33, 29.51], [3.35, 3.46, 28.77], [1.65, 4.82, 29.29], [3.36, 8.83, 7.25], [1.68, 13.81, 7.03], [1.69, 10.27, 7.46], [3.36, 11.84, 7.47], [1.68, 10.39, 9.54], [0.0, 8.35, 9.7], [3.37, 12.0, 9.66], [1.68, 13.45, 9.82], [3.37, 12.01, 11.95], [1.68, 10.0, 12.11], [1.68, 13.53, 12.11], [3.37, 7.98, 12.27], [1.68, 13.61, 14.39], [3.37, 11.6, 14.55], [3.37, 8.06, 14.55], [1.68, 9.59, 14.71], [3.37, 8.14, 16.83], [1.68, 13.2, 16.99], [1.68, 9.67, 16.99], [3.37, 11.19, 17.15], [1.68, 9.75, 19.26], [3.37, 7.73, 19.43], [3.37, 11.27, 19.43], [1.68, 12.8, 19.59], [3.37, 11.35, 21.7], [1.68, 9.34, 21.86], [1.68, 12.88, 21.86], [3.37, 7.32, 22.02], [1.68, 12.96, 24.14], [3.37, 10.94, 24.3], [3.37, 7.4, 24.3], [1.68, 8.93, 24.46], [0.02, 7.52, 26.73], [1.75, 12.59, 26.88], [1.6, 8.97, 26.99], [0.12, 10.56, 27.17], [1.58, 9.04, 29.28], [3.3, 6.88, 29.54], [0.23, 10.77, 29.32], [1.63, 12.32, 29.41], [1.56, 6.31, 53.47], [1.56, 3.72, 53.45], [3.24, 4.02, 52.58], [3.24, 5.96, 52.43], [3.24, 3.6, 50.73], [3.24, 1.71, 50.62], [1.56, 6.13, 49.69], [1.56, 3.94, 49.64], [1.56, 6.3, 47.55], [1.56, 3.78, 47.5], [3.24, 4.06, 46.55], [3.24, 5.96, 46.44], [3.24, 3.6, 44.75], [3.24, 1.7, 44.63], [1.56, 6.13, 43.69], [1.56, 3.94, 43.64], [1.56, 6.3, 41.53], [1.56, 3.78, 41.48], [3.24, 4.06, 40.53], [3.24, 5.96, 40.42], [3.24, 3.6, 38.73], [3.24, 1.7, 38.62], [1.56, 6.13, 37.67], [1.56, 3.94, 37.62], [1.56, 6.24, 35.52], [1.56, 3.77, 35.4], [3.25, 4.01, 34.4], [3.24, 5.93, 34.4], [3.26, 3.61, 32.5], [3.24, 1.63, 32.46], [1.56, 6.41, 31.76], [1.59, 4.32, 31.51], [1.56, 1.59, 53.47], [1.56, 13.15, 53.45], [3.24, 13.45, 52.58], [3.24, 1.24, 52.43], [3.24, 13.04, 50.73], [3.24, 11.14, 50.62], [1.56, 1.42, 49.69], [1.56, 13.38, 49.64], [1.56, 1.58, 47.55], [1.56, 13.21, 47.5], [3.24, 13.5, 46.55], [3.24, 1.24, 46.44], [3.24, 13.04, 44.75], [3.24, 11.14, 44.63], [1.56, 1.42, 43.69], [1.56, 13.38, 43.64], [1.56, 1.58, 41.53], [1.56, 13.21, 41.48], [3.24, 13.5, 40.53], [3.24, 1.24, 40.42], [3.24, 13.04, 38.73], [3.24, 11.14, 38.62], [1.56, 1.42, 37.67], [1.56, 13.38, 37.62], [1.56, 1.6, 35.48], [1.55, 13.26, 35.48], [3.24, 13.55, 34.51], [3.24, 1.29, 34.34], [3.23, 12.84, 32.82], [3.22, 10.93, 32.77], [1.56, 1.04, 31.63], [1.56, 13.01, 31.72], [1.56, 11.03, 53.47], [1.56, 8.43, 53.45], [3.24, 8.73, 52.58], [3.24, 10.67, 52.43], [3.24, 8.32, 50.73], [3.24, 6.43, 50.62], [1.56, 10.85, 49.69], [1.56, 8.66, 49.64], [1.56, 11.02, 47.55], [1.56, 8.5, 47.5], [3.24, 8.78, 46.55], [3.24, 10.68, 46.44], [3.24, 8.32, 44.75], [3.24, 6.42, 44.63], [1.56, 10.85, 43.69], [1.56, 8.66, 43.64], [1.56, 11.02, 41.53], [1.56, 8.5, 41.48], [3.24, 8.78, 40.53], [3.24, 10.68, 40.42], [3.24, 8.32, 38.73], [3.24, 6.42, 38.62], [1.56, 10.85, 37.67], [1.56, 8.66, 37.62], [1.55, 11.09, 35.58], [1.55, 8.4, 35.5], [3.24, 8.78, 34.64], [3.23, 10.63, 34.59], [3.24, 8.51, 32.77], [3.25, 6.63, 32.72], [1.51, 10.77, 31.83], [1.57, 8.77, 31.62]], "largest_force_eV_per_A": 0.007}, "run_times": ["structure search with the learned potential PET-MAD and D3 (176 atoms): 219 s on 16 vCPUs (Intel Xeon).", "r²SCAN+rVV10 potentials and edges of a bulk crystal in our DFT code, 2 runs (4 to 8 atoms): 4 to 5 s each on 16 vCPUs (AMD EPYC).", "HSE06 band edges of a bulk crystal in our DFT code, 2 runs (4 to 8 atoms): 5 to 13 s each on 16 vCPUs (AMD EPYC).", "r²SCAN+rVV10 relaxation of a slab in our DFT code, 3 runs (80 to 176 atoms): 110 to 821 s each on 16 vCPUs (AMD EPYC).", "r²SCAN+rVV10 single point of a slab in our DFT code, 3 runs (80 to 176 atoms): 44 to 254 s each on 16 vCPUs (AMD EPYC)."]}